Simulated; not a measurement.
{"series": "Ag clusters on bare β-Si₃N₄(0001)", "what_changes": "the number of atoms", "about": "These values are gathered from the members' own records, and the series may have further members that aren't given here. A pair of members is compared in the methods that have both. The methods disagree on it if two put it in opposite orders, each by more than any stated margin, and it's otherwise too close to tell if one is within that margin. Signs are counted likewise. A percentage is null where the mean size is within the margin. Agreement between methods doesn't show that they're right.", "quantities": [{"quantity": "binding of the last atom, against a lone adatom, in eV", "methods_and_checks": ["Slab DFT in our DFT code, on the lowest flat and heaped clusters that a search with learned potentials and DFT found. Each semilocal method relaxed those, and any hybrid's or VASP's values are single points. A positive binding is a gain. One that breaks or much stretches a bond of the slab counts as reacted, and is used only where no other was found, or where most clusters react. A cluster is heaped if an atom sits on top of others, or stands over 1.2 Å above one and clearly further from the slab, so an upright one counts. Any other is called flat, and can be tilted, puckered or even three-dimensional. Either may be a saddle. This method missed our own marks against measurements. In r²SCAN+rVV10, dimers' binding on metals had a median error of 47% (0.09 eV; always guessing the measured median gives 34%), too strong in 6 of 14, with the right sign in 10 of 11 changes over 0.1 eV. Lone atoms' binding, nearly all on metals, had a median error of 26% (0.53 eV; always guessing the measured median gives 15%), too strong in 21 of 26, with the right sign in 48 of 62 changes over 0.1 eV. Whether the flat cluster of six is the lower gave the observed wetting in 50 of 59 pairs, and wrongly said 'wets' in 9 and 'does not wet' in 0, while guessing that metals alone are wetted gets 50. No nitride, silica or passivated face was among these. The search can miss a form's lowest cluster, and the slab, its mesh or a sheet's cell can be too small. A search of twice the effort from another seed, on 25 random pairs whose surface mostly stays intact, ended over 0.1 eV lower for 8 of 129 structures and as much higher for 1 (by at most 1.2 eV, or 11% of that one's binding against free atoms). It found 6 forms that the first hadn't, and missed 3. With a denser mesh (and a metal one layer thicker) or a wider sheet, the binding per atom of 12 clusters of four against free atoms moved by at most 0.09 eV (2%). Heaped less flat moved by at most 0.11 eV (10% of its mean size), but for one case whose new search missed the lowest heap, by 2.0 eV."], "members": [{"member": "2 atoms", "note": "Its flat form's atoms differ in height by 0.9 Å, so that form isn't a level layer.", "r²SCAN+rVV10": 0.16, "PBEsol": 0.3, "rev-vdW-DF2": 0.48, "HSE06+D3(BJ)": 0.29}, {"member": "3 atoms", "note": "Its flat form's atoms differ in height by 1.0 Å, so that form isn't a level layer.", "r²SCAN+rVV10": 0.26, "PBEsol": 0.19, "rev-vdW-DF2": 0.34}, {"member": "4 atoms", "note": "Its own record lists doubts.", "r²SCAN+rVV10": 0.27, "PBEsol": 0.39, "rev-vdW-DF2": 0.43}, {"member": "5 atoms", "note": "Its flat form's atoms differ in height by 1.2 Å, so that form isn't a level layer. Its own record lists doubts.", "r²SCAN+rVV10": 0.36, "PBEsol": 0.54, "rev-vdW-DF2": 0.49}, {"member": "6 atoms", "note": "Its flat form's atoms differ in height by 0.8 Å, so that form isn't a level layer.", "r²SCAN+rVV10": 0.37, "PBEsol": 0.41, "rev-vdW-DF2": 0.48}], "agreement": {"margin": 0.05, "all methods": {"on_each_member's_sign": {"agree": 5, "disagree": 0}, "on_each_pair's_order": {"agree": 3, "disagree": 1, "too_close_to_tell": 6}}, "PBEsol against r²SCAN+rVV10": {"on_each_member's_sign": {"agree": 5, "disagree": 0}, "on_each_pair's_order": {"agree": 6, "disagree": 1, "too_close_to_tell": 3}, "mean_difference": 0.082, "mean_absolute_difference_as_percent_of_the_mean_size": 38.7, "mean_absolute_difference_in_changes_between_members_as_percent_of_their_mean_size": 115.4}, "rev-vdW-DF2 against r²SCAN+rVV10": {"on_each_member's_sign": {"agree": 5, "disagree": 0}, "on_each_pair's_order": {"agree": 3, "disagree": 1, "too_close_to_tell": 6}, "mean_difference": 0.16, "mean_absolute_difference_as_percent_of_the_mean_size": 56.3, "mean_absolute_difference_in_changes_between_members_as_percent_of_their_mean_size": 101.9}}}, {"quantity": "energy per atom over the bulk metal, in eV", "methods_and_checks": ["Slab DFT in our DFT code, on the lowest flat and heaped clusters that a search with learned potentials and DFT found. Each semilocal method relaxed those, and any hybrid's or VASP's values are single points. A positive binding is a gain. One that breaks or much stretches a bond of the slab counts as reacted, and is used only where no other was found, or where most clusters react. A cluster is heaped if an atom sits on top of others, or stands over 1.2 Å above one and clearly further from the slab, so an upright one counts. Any other is called flat, and can be tilted, puckered or even three-dimensional. Either may be a saddle. This method missed our own marks against measurements. In r²SCAN+rVV10, dimers' binding on metals had a median error of 47% (0.09 eV; always guessing the measured median gives 34%), too strong in 6 of 14, with the right sign in 10 of 11 changes over 0.1 eV. Lone atoms' binding, nearly all on metals, had a median error of 26% (0.53 eV; always guessing the measured median gives 15%), too strong in 21 of 26, with the right sign in 48 of 62 changes over 0.1 eV. Whether the flat cluster of six is the lower gave the observed wetting in 50 of 59 pairs, and wrongly said 'wets' in 9 and 'does not wet' in 0, while guessing that metals alone are wetted gets 50. No nitride, silica or passivated face was among these. The search can miss a form's lowest cluster, and the slab, its mesh or a sheet's cell can be too small. A search of twice the effort from another seed, on 25 random pairs whose surface mostly stays intact, ended over 0.1 eV lower for 8 of 129 structures and as much higher for 1 (by at most 1.2 eV, or 11% of that one's binding against free atoms). It found 6 forms that the first hadn't, and missed 3. With a denser mesh (and a metal one layer thicker) or a wider sheet, the binding per atom of 12 clusters of four against free atoms moved by at most 0.09 eV (2%). Heaped less flat moved by at most 0.11 eV (10% of its mean size), but for one case whose new search missed the lowest heap, by 2.0 eV."], "members": [{"member": "2 atoms", "note": "Its flat form's atoms differ in height by 0.9 Å, so that form isn't a level layer.", "r²SCAN+rVV10": 0.59, "PBEsol": 0.51, "rev-vdW-DF2": 0.47}, {"member": "3 atoms", "note": "Its flat form's atoms differ in height by 1.0 Å, so that form isn't a level layer.", "r²SCAN+rVV10": 0.52, "PBEsol": 0.5, "rev-vdW-DF2": 0.43}, {"member": "4 atoms", "note": "Its own record lists doubts.", "r²SCAN+rVV10": 0.49, "PBEsol": 0.45, "rev-vdW-DF2": 0.39}, {"member": "5 atoms", "note": "Its flat form's atoms differ in height by 1.2 Å, so that form isn't a level layer. Its own record lists doubts.", "r²SCAN+rVV10": 0.45, "PBEsol": 0.38, "rev-vdW-DF2": 0.36}, {"member": "6 atoms", "note": "Its flat form's atoms differ in height by 0.8 Å, so that form isn't a level layer.", "r²SCAN+rVV10": 0.43, "PBEsol": 0.36, "rev-vdW-DF2": 0.33}], "agreement": {"margin": 0.04, "all methods": {"on_each_member's_sign": {"agree": 5, "disagree": 0}, "on_each_pair's_order": {"agree": 6, "disagree": 0, "too_close_to_tell": 4}}, "PBEsol against r²SCAN+rVV10": {"on_each_member's_sign": {"agree": 5, "disagree": 0}, "on_each_pair's_order": {"agree": 6, "disagree": 0, "too_close_to_tell": 4}, "mean_difference": -0.056, "mean_absolute_difference_as_percent_of_the_mean_size": 11.3, "mean_absolute_difference_in_changes_between_members_as_percent_of_their_mean_size": 38.5}, "rev-vdW-DF2 against r²SCAN+rVV10": {"on_each_member's_sign": {"agree": 5, "disagree": 0}, "on_each_pair's_order": {"agree": 6, "disagree": 0, "too_close_to_tell": 4}, "mean_difference": -0.1, "mean_absolute_difference_as_percent_of_the_mean_size": 20.2, "mean_absolute_difference_in_changes_between_members_as_percent_of_their_mean_size": 17.9}}}, {"quantity": "heaped less flat, for the whole cluster (positive if flat is lower), in eV", "methods_and_checks": ["Slab DFT in our DFT code, on the lowest flat and heaped clusters that a search with learned potentials and DFT found. Each semilocal method relaxed those, and any hybrid's or VASP's values are single points. A positive binding is a gain. One that breaks or much stretches a bond of the slab counts as reacted, and is used only where no other was found, or where most clusters react. A cluster is heaped if an atom sits on top of others, or stands over 1.2 Å above one and clearly further from the slab, so an upright one counts. Any other is called flat, and can be tilted, puckered or even three-dimensional. Either may be a saddle. This method missed our own marks against measurements. In r²SCAN+rVV10, dimers' binding on metals had a median error of 47% (0.09 eV; always guessing the measured median gives 34%), too strong in 6 of 14, with the right sign in 10 of 11 changes over 0.1 eV. Lone atoms' binding, nearly all on metals, had a median error of 26% (0.53 eV; always guessing the measured median gives 15%), too strong in 21 of 26, with the right sign in 48 of 62 changes over 0.1 eV. Whether the flat cluster of six is the lower gave the observed wetting in 50 of 59 pairs, and wrongly said 'wets' in 9 and 'does not wet' in 0, while guessing that metals alone are wetted gets 50. No nitride, silica or passivated face was among these. The search can miss a form's lowest cluster, and the slab, its mesh or a sheet's cell can be too small. A search of twice the effort from another seed, on 25 random pairs whose surface mostly stays intact, ended over 0.1 eV lower for 8 of 129 structures and as much higher for 1 (by at most 1.2 eV, or 11% of that one's binding against free atoms). It found 6 forms that the first hadn't, and missed 3. With a denser mesh (and a metal one layer thicker) or a wider sheet, the binding per atom of 12 clusters of four against free atoms moved by at most 0.09 eV (2%). Heaped less flat moved by at most 0.11 eV (10% of its mean size), but for one case whose new search missed the lowest heap, by 2.0 eV."], "members": [{"member": "3 atoms", "note": "Its flat form's atoms differ in height by 1.0 Å, so that form isn't a level layer.", "r²SCAN+rVV10": 1.26, "PBEsol": 1.24, "rev-vdW-DF2": 1.01}, {"member": "4 atoms", "note": "Its own record lists doubts.", "r²SCAN+rVV10": 0.09, "PBEsol": -0.01, "rev-vdW-DF2": -0.05, "HSE06+D3(BJ)": 0.28}, {"member": "5 atoms", "note": "Its flat form's atoms differ in height by 1.2 Å, so that form isn't a level layer. Its own record lists doubts.", "r²SCAN+rVV10": 0.08, "PBEsol": 0.07, "rev-vdW-DF2": 0.0}, {"member": "6 atoms", "note": "Its flat form's atoms differ in height by 0.8 Å, so that form isn't a level layer.", "r²SCAN+rVV10": 0.14, "PBEsol": -0.2, "rev-vdW-DF2": -0.07, "HSE06+D3(BJ)": 0.24}], "agreement": {"margin": 0.05, "all methods": {"on_each_member's_sign": {"agree": 1, "disagree": 1, "too_close_to_tell": 2}, "on_each_pair's_order": {"agree": 3, "disagree": 1, "too_close_to_tell": 2}}, "PBEsol against r²SCAN+rVV10": {"on_each_member's_sign": {"agree": 2, "disagree": 1, "too_close_to_tell": 1}, "on_each_pair's_order": {"agree": 3, "disagree": 1, "too_close_to_tell": 2}, "mean_difference": -0.118, "mean_absolute_difference_as_percent_of_the_mean_size": 29.9, "mean_absolute_difference_in_changes_between_members_as_percent_of_their_mean_size": 29.8}, "rev-vdW-DF2 against r²SCAN+rVV10": {"on_each_member's_sign": {"agree": 1, "disagree": 1, "too_close_to_tell": 2}, "on_each_pair's_order": {"agree": 3, "disagree": 1, "too_close_to_tell": 2}, "mean_difference": -0.17, "mean_absolute_difference_as_percent_of_the_mean_size": 43.3, "mean_absolute_difference_in_changes_between_members_as_percent_of_their_mean_size": 16.2}, "HSE06+D3(BJ) against r²SCAN+rVV10": {"on_each_member's_sign": {"agree": 2, "disagree": 0}, "on_each_pair's_order": {"agree": 0, "disagree": 0, "too_close_to_tell": 1}, "mean_difference": 0.145, "mean_absolute_difference_as_percent_of_the_mean_size": 126.1, "mean_absolute_difference_in_changes_between_members_as_percent_of_their_mean_size": 180.0}}}]}